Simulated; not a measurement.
{"material": "Pmc2₁ AlInN₂(010) [wurtzite (10-10)] on Cm AlGa₃N₄(010) [wurtzite (11-20)]", "family": "junctions of semiconductors and insulators", "design": {"substrate": "AlGa3N4", "film": "AlInN2", "fit": 1}, "method": "One abrupt interface between two stoichiometric slabs in vacuum, at 0 K, with the film strained to the substrate. Indices are on the axes of each space group's standard setting. Each crystal was relaxed beforehand in r²SCAN+rVV10 in VASP. The learned potential PET-MAD ranked its faces and endings, and with D3 chose the arrangement, and but for magnetic metals and some other magnets set the film's thinning and inner displacements and each slab's far face, which DFT holds as they are. r²SCAN+rVV10 in our DFT code (PAW, 480 eV, dipole correction) relaxed up to 6 Å on each side of the interface, and the same atoms of each slab alone, for up to three pairs of endings. The values are those of the pair with the highest work of separation less the cost of its two cuts, which is the potential's less what the bare slabs gain in DFT. Band edges are those of the unstrained bulk crystals in HSE06, plus any spin–orbit shift from r²SCAN in VASP, lined up by the atoms' potentials in each slab's middle, and followed to the interface along any field there.", "check_against_measurements": {"summary": "The valence offsets were compared with published measurements on 103 pairs, whatever face was measured, and the conduction offsets on 40, many of them derived from measured gaps. They were 0.91 and 0.93 eV off (root mean square). Half of the valence offsets were within 0.38 eV, but 19 missed by over 1 eV, and the worst by 3.9 eV. Sorted afterwards, those with a face that is said to be made neutral by a partly filled plane, or with a warning of a field, did no better than predicting no change, and those with a gap of over 6 eV were about 1.2 eV off. The work and the dipole are unchecked. About a fifth of the library was added after this comparison: most of its magnets, ordered alloys and semimetals, every crystal of over 24 atoms, and those with Pr, Nd or a noble gas.", "properties": {"valence offset": {"bar": "missed, with a mean error in a change of 0.92 eV, against a bar of 0.35 and 1.76 for predicting no change", "least_change_taken_as_resolved": "0.95 eV"}, "conduction offset": {"bar": "missed, with a mean error in a change of 0.70 eV, against a bar of 0.35 and 1.42 for predicting no change", "least_change_taken_as_resolved": "0.95 eV"}}}, "known_limit": "Our DFT code often warns that a k-mesh, which is shifted off Γ, lacks the crystal's symmetry. For 107 bulk crystals with that warning, the HSE06 gaps were within 0.1 eV of VASP's. Its effect on the slabs is untested.", "warnings": ["Under this face, AlInN₂'s ordered cell has planes with unlike shares of In and Al, where a random alloy's are alike. So its bare levels and the values belong to this ordering and ending, and needn't be the alloy's.", "AlGa₃N₄ is a small ordered cell, which stands for a crystal whose mixed atoms are usually disordered. Its gap and band edges may differ from a random one's by a few tenths of an eV.", "AlInN₂ is a small ordered cell, which stands for a crystal whose mixed atoms are usually disordered. Its gap and band edges may differ from a random one's by a few tenths of an eV.", "Nothing tests how far the two crystals would react in time, or whether this interface could be grown. Other faces, endings or oxygen contents can give very different values."], "substrate": {"formula": "AlGa3N4", "space_group": "Cm", "lattice_lengths_A": [11.642, 3.161, 5.475], "face": "(010)", "cells_in_the_ending": 1, "outer_planes_before_relaxing": "AlGa₃N₄, AlGa₃N₄ at 1.6 Å", "on_the_relaxed_bare_face": "each element's outermost atom lies at a depth of 0.0 Å for N, 0.2 Å for Ga and 0.3 Å for Al", "hse06_gap_eV": 3.73, "r2scan_rvv10_gap_without_spin_orbit_coupling_eV": 2.87, "spin_orbit_coupling_included": true, "bare_ionisation_energy_eV": 6.68, "bare_electron_affinity_eV": 2.95}, "film": {"formula": "AlInN2", "space_group": "Pmc2_1", "lattice_lengths_A": [3.288, 5.762, 5.368], "face": "(010)", "cells_in_the_ending": 1, "outer_planes_before_relaxing": "InN, AlN at 1.0 Å, AlN at 2.7 Å", "on_the_relaxed_bare_face": "each element's outermost atom lies at a depth of 0.0 Å for N, 0.1 Å for In and 0.7 Å for Al", "note": "The lattice lengths are the unstrained crystal's, and the bare levels the strained film's.", "hse06_gap_eV": 2.51, "r2scan_rvv10_gap_without_spin_orbit_coupling_eV": 1.75, "spin_orbit_coupling_included": true, "bare_ionisation_energy_eV": 6.14, "bare_electron_affinity_eV": 3.62}, "fit": "3 cells of AlInN₂(010) on 1 of AlGa₃N₄(010), with [001] along [001], in 56.3 Å² and 192 atoms; the film is strained by +4.2% and +2.0% in the plane and −2.1% along its normal", "values": {"valence_offset_eV": 0.33, "conduction_offset_eV": -0.89, "work_of_separation_J_per_m2": 1.9, "shortest_distance_across_A": 1.58, "interface_dipole_eV": -0.21, "alignment": "straddling (type I), with the lower conduction edge in AlInN₂ and the higher valence edge in AlInN₂"}, "standard_errors": {}, "definitions": {"valence_offset_eV": "The film's valence edge less the substrate's.", "conduction_offset_eV": "The film's conduction edge less the substrate's.", "work_of_separation_J_per_m2": "The energy to part the interface into two relaxed slabs, with the film still strained.", "shortest_distance_across_A": "The shortest distance between an atom of the substrate and one of the film.", "interface_dipole_eV": "How far joining raises the film's levels against the substrate's, from where a common vacuum level puts them."}, "search": ["the learned potential PET-MAD, with D3's dispersion, relaxed 32 placings, and has a work of separation of 1.90 J/m² for this one", "AlGa₃N₄ ends, before relaxing and in one cell of its face, in AlGa₃N₄, AlGa₃N₄ at 1.6 Å", "AlInN₂ ends, before relaxing and in one cell of its face, in InN, AlN at 1.0 Å, AlN at 2.7 Å", "AlGa₃N₄'s indices are on its ordered cell's axes, and its (010) is the (11-20) face of its parent wurtzite", "AlInN₂'s indices are on its ordered cell's axes, and its (010) is the (10-10) face of its parent wurtzite"], "other_endings": [], "bonding": "shortest distance across 1.58 Å (N–N, the film's atom first); contacts within 1.17 times their covalent radii and 0.7 Å of both atoms' shortest: N–N 1.8 per nm² at 1.58 Å, N–Al 1.8 per nm² at 1.87 Å, N–Ga 1.8 per nm² at 1.96 Å, In–N 3.6 per nm² at 2.22 Å, In–Ga 3.6 per nm² at 2.41–2.89 Å", "structure": {"cell_A": [[5.475, 0.0, 0.0], [0.001, 10.274, 0.0], [0.0, 0.0, 53.76]], "symbols": "Ga Ga Ga Al N N N N Ga Ga Ga Al N N N N Ga Ga Ga Al N N N N Ga Ga Ga Al N N N N Ga Ga Ga Al N N N N Ga Ga Ga Al N N N N Ga Ga Ga Al N N N N Ga Ga Ga Al N N N N Ga Ga Ga Al N N N N Ga Ga Ga Al N N N N Ga Ga Ga Al N N N N Ga Ga Ga Al N N N N In N Al N N Al N In In N Al N N Al N In In N Al N N Al N In In N Al N N Al N In In N Al N N Al N In In N Al N N Al N In In N Al N N Al N In In N Al N N Al N In In N Al N N Al N In In N Al N N Al N In In N Al N N Al N In In N Al N N Al N In", "substrate_atoms": 96, "positions_from_the_learned_potential_A": [[2.54, 5.03, 7.36], [1.08, 2.45, 7.37], [2.56, 10.17, 7.36], [1.09, 7.61, 7.39], [2.76, 3.22, 7.22], [0.88, 0.65, 7.11], [2.71, 8.36, 7.17], [0.9, 5.85, 7.15], [5.45, 0.0, 8.68], [3.67, 7.72, 8.69], [5.46, 5.15, 8.68], [3.66, 2.59, 8.71], [0.04, 8.32, 8.74], [3.65, 5.78, 8.72], [5.44, 3.2, 8.73], [3.65, 0.69, 8.72], [2.73, 5.14, 10.33], [0.92, 2.58, 10.34], [2.74, 0.01, 10.34], [0.92, 7.72, 10.34], [2.78, 3.17, 10.32], [0.9, 0.63, 10.3], [2.71, 8.34, 10.31], [0.91, 5.81, 10.3], [5.48, 10.27, 11.89], [3.65, 7.72, 11.89], [0.01, 5.16, 11.89], [3.65, 2.59, 11.89], [0.04, 8.31, 11.89], [3.65, 5.77, 11.89], [5.44, 3.21, 11.89], [3.66, 0.69, 11.89], [2.74, 5.14, 13.47], [0.91, 2.58, 13.47], [2.75, 0.02, 13.47], [0.92, 7.72, 13.47], [2.78, 3.17, 13.47], [0.91, 0.64, 13.47], [2.7, 8.34, 13.47], [0.92, 5.83, 13.47], [5.48, 10.27, 15.05], [3.65, 7.72, 15.05], [0.01, 5.16, 15.05], [3.65, 2.59, 15.05], [0.04, 8.31, 15.05], [3.65, 5.77, 15.05], [5.44, 3.21, 15.05], [3.66, 0.69, 15.05], [2.74, 5.14, 16.63], [0.91, 2.58, 16.63], [2.75, 0.02, 16.63], [0.92, 7.72, 16.63], [2.78, 3.17, 16.63], [0.91, 0.64, 16.63], [2.7, 8.34, 16.63], [0.92, 5.83, 16.63], [5.48, 10.27, 18.22], [3.65, 7.72, 18.22], [0.01, 5.16, 18.22], [3.65, 2.59, 18.22], [0.04, 8.31, 18.22], [3.65, 5.77, 18.22], [5.44, 3.21, 18.22], [3.66, 0.69, 18.22], [2.74, 5.14, 19.82], [0.92, 2.59, 19.77], [2.76, 0.02, 19.78], [0.92, 7.72, 19.78], [2.78, 3.18, 19.81], [0.94, 0.65, 19.76], [2.71, 8.33, 19.81], [0.92, 5.83, 19.8], [0.0, 10.27, 21.27], [3.67, 7.7, 21.38], [5.46, 5.15, 21.34], [3.65, 2.6, 21.38], [0.05, 8.31, 21.36], [3.63, 5.76, 21.47], [5.43, 3.21, 21.34], [3.67, 0.69, 21.37], [2.68, 5.14, 23.08], [0.92, 2.61, 22.9], [2.74, 10.26, 22.93], [0.94, 7.7, 22.92], [2.77, 3.19, 23.0], [0.97, 0.68, 22.84], [2.72, 8.31, 22.97], [0.88, 5.82, 22.93], [5.32, 10.23, 24.11], [3.67, 7.91, 24.6], [5.39, 5.08, 24.42], [3.65, 2.44, 24.52], [0.08, 8.4, 24.42], [3.6, 5.89, 24.8], [5.39, 3.13, 24.45], [3.66, 0.6, 24.49], [3.89, 5.59, 46.52], [0.46, 5.59, 46.65], [0.96, 7.3, 45.96], [2.88, 7.3, 45.76], [0.13, 7.3, 44.19], [3.7, 7.3, 44.01], [3.16, 5.59, 43.26], [0.94, 5.59, 43.18], [3.7, 5.59, 41.16], [0.44, 5.58, 41.07], [0.97, 7.3, 40.26], [2.88, 7.31, 40.14], [0.14, 7.31, 38.56], [3.71, 7.3, 38.44], [3.18, 5.58, 37.63], [0.96, 5.59, 37.54], [3.7, 5.59, 35.52], [0.44, 5.58, 35.43], [0.97, 7.3, 34.62], [2.88, 7.31, 34.5], [0.14, 7.31, 32.92], [3.71, 7.3, 32.8], [3.18, 5.58, 31.99], [0.96, 5.59, 31.9], [3.71, 5.57, 29.95], [0.43, 5.59, 29.85], [0.97, 7.31, 29.13], [2.86, 7.27, 28.96], [0.11, 7.29, 27.48], [3.72, 7.26, 27.32], [3.26, 5.62, 26.29], [1.04, 5.61, 26.56], [3.89, 9.01, 46.52], [0.47, 9.01, 46.65], [0.96, 0.45, 45.96], [2.88, 0.45, 45.76], [0.13, 0.45, 44.19], [3.7, 0.45, 44.01], [3.16, 9.01, 43.26], [0.94, 9.01, 43.18], [3.7, 9.01, 41.16], [0.44, 9.01, 41.07], [0.97, 0.45, 40.26], [2.88, 0.46, 40.14], [0.14, 0.46, 38.56], [3.71, 0.45, 38.44], [3.18, 9.01, 37.63], [0.96, 9.01, 37.54], [3.7, 9.01, 35.52], [0.44, 9.01, 35.43], [0.97, 0.45, 34.62], [2.88, 0.46, 34.5], [0.14, 0.46, 32.92], [3.71, 0.45, 32.8], [3.18, 9.01, 31.99], [0.96, 9.01, 31.9], [3.68, 9.08, 29.85], [0.43, 9.07, 29.78], [0.96, 0.46, 28.88], [2.87, 0.44, 28.62], [0.11, 0.45, 27.07], [3.65, 0.44, 26.75], [3.13, 8.73, 26.3], [0.99, 8.85, 26.38], [3.89, 2.16, 46.52], [0.46, 2.16, 46.65], [0.96, 3.87, 45.96], [2.88, 3.88, 45.76], [0.13, 3.88, 44.19], [3.7, 3.88, 44.01], [3.16, 2.16, 43.26], [0.94, 2.16, 43.18], [3.7, 2.16, 41.16], [0.44, 2.16, 41.07], [0.97, 3.88, 40.26], [2.88, 3.88, 40.14], [0.14, 3.88, 38.56], [3.71, 3.88, 38.44], [3.18, 2.16, 37.63], [0.96, 2.17, 37.54], [3.7, 2.16, 35.52], [0.44, 2.16, 35.43], [0.97, 3.88, 34.62], [2.88, 3.88, 34.5], [0.14, 3.88, 32.92], [3.71, 3.88, 32.8], [3.18, 2.16, 31.99], [0.96, 2.17, 31.9], [3.67, 2.11, 29.83], [0.43, 2.11, 29.78], [0.96, 3.86, 29.1], [2.85, 3.92, 28.89], [0.08, 3.89, 27.47], [3.69, 3.91, 27.22], [3.05, 2.42, 26.29], [0.9, 2.33, 26.28]], "relaxed_positions_A": [[2.54, 5.03, 7.36], [1.08, 2.45, 7.37], [2.56, 10.17, 7.36], [1.09, 7.61, 7.39], [2.76, 3.22, 7.22], [0.88, 0.65, 7.11], [2.71, 8.36, 7.17], [0.9, 5.85, 7.15], [5.45, 0.0, 8.68], [3.67, 7.72, 8.69], [5.46, 5.15, 8.68], [3.66, 2.59, 8.71], [0.04, 8.32, 8.74], [3.65, 5.78, 8.72], [5.44, 3.2, 8.73], [3.65, 0.69, 8.72], [2.73, 5.14, 10.33], [0.92, 2.58, 10.34], [2.74, 0.01, 10.34], [0.92, 7.72, 10.34], [2.78, 3.17, 10.32], [0.9, 0.63, 10.3], [2.71, 8.34, 10.31], [0.91, 5.81, 10.3], [5.48, 10.27, 11.89], [3.65, 7.72, 11.89], [0.01, 5.16, 11.89], [3.65, 2.59, 11.89], [0.04, 8.31, 11.89], [3.65, 5.77, 11.89], [5.44, 3.21, 11.89], [3.66, 0.69, 11.89], [2.74, 5.14, 13.47], [0.91, 2.58, 13.47], [2.75, 0.02, 13.47], [0.92, 7.72, 13.47], [2.78, 3.17, 13.47], [0.91, 0.64, 13.47], [2.7, 8.34, 13.47], [0.92, 5.83, 13.47], [5.48, 10.27, 15.05], [3.65, 7.72, 15.05], [0.01, 5.16, 15.05], [3.65, 2.59, 15.05], [0.04, 8.31, 15.05], [3.65, 5.77, 15.05], [5.44, 3.21, 15.05], [3.66, 0.69, 15.05], [2.74, 5.14, 16.63], [0.91, 2.58, 16.63], [2.75, 0.02, 16.63], [0.92, 7.72, 16.63], [2.78, 3.17, 16.63], [0.91, 0.64, 16.63], [2.7, 8.34, 16.63], [0.92, 5.83, 16.63], [5.48, 10.27, 18.22], [3.65, 7.72, 18.22], [0.01, 5.16, 18.22], [3.65, 2.59, 18.22], [0.04, 8.31, 18.22], [3.65, 5.77, 18.22], [5.44, 3.21, 18.22], [3.66, 0.69, 18.22], [2.74, 5.14, 19.83], [0.92, 2.59, 19.78], [2.76, 0.02, 19.79], [0.93, 7.72, 19.79], [2.78, 3.18, 19.8], [0.93, 0.65, 19.76], [2.72, 8.34, 19.81], [0.92, 5.83, 19.78], [0.0, 10.27, 21.29], [3.67, 7.7, 21.4], [5.46, 5.15, 21.34], [3.65, 2.61, 21.4], [0.05, 8.32, 21.36], [3.62, 5.76, 21.47], [5.44, 3.21, 21.34], [3.67, 0.69, 21.37], [2.69, 5.15, 23.13], [0.91, 2.62, 22.91], [2.75, 10.26, 22.94], [0.95, 7.7, 22.93], [2.77, 3.19, 23.0], [0.97, 0.68, 22.85], [2.73, 8.32, 22.97], [0.88, 5.82, 22.89], [5.33, 10.25, 24.15], [3.68, 7.89, 24.62], [5.46, 5.12, 24.48], [3.66, 2.46, 24.54], [0.08, 8.42, 24.42], [3.6, 5.89, 24.8], [5.4, 3.12, 24.45], [3.66, 0.61, 24.5], [3.94, 5.6, 46.55], [0.51, 5.59, 46.69], [1.01, 7.31, 46.0], [2.93, 7.31, 45.8], [0.18, 7.31, 44.23], [3.75, 7.31, 44.05], [3.21, 5.6, 43.3], [0.99, 5.59, 43.22], [3.75, 5.6, 41.2], [0.49, 5.59, 41.1], [1.02, 7.31, 40.3], [2.93, 7.31, 40.17], [0.19, 7.32, 38.6], [3.76, 7.31, 38.48], [3.23, 5.59, 37.67], [1.01, 5.6, 37.58], [3.75, 5.6, 35.56], [0.49, 5.59, 35.47], [1.02, 7.31, 34.66], [2.93, 7.31, 34.54], [0.19, 7.32, 32.96], [3.76, 7.31, 32.84], [3.23, 5.59, 32.03], [1.01, 5.6, 31.94], [3.76, 5.58, 29.97], [0.47, 5.59, 29.89], [1.0, 7.32, 29.16], [2.89, 7.28, 28.99], [0.14, 7.31, 27.54], [3.75, 7.26, 27.34], [3.29, 5.63, 26.33], [1.07, 5.62, 26.57], [3.94, 9.02, 46.55], [0.51, 9.02, 46.69], [1.01, 0.46, 46.0], [2.93, 0.46, 45.8], [0.18, 0.46, 44.23], [3.75, 0.46, 44.05], [3.21, 9.02, 43.3], [0.99, 9.02, 43.22], [3.75, 9.02, 41.2], [0.49, 9.02, 41.1], [1.02, 0.46, 40.3], [2.93, 0.46, 40.17], [0.19, 0.47, 38.6], [3.76, 0.46, 38.48], [3.23, 9.02, 37.67], [1.01, 9.02, 37.58], [3.75, 9.02, 35.56], [0.49, 9.02, 35.47], [1.02, 0.46, 34.66], [2.93, 0.46, 34.54], [0.19, 0.47, 32.96], [3.76, 0.46, 32.84], [3.23, 9.02, 32.03], [1.01, 9.02, 31.94], [3.72, 9.09, 29.87], [0.48, 9.08, 29.83], [0.99, 0.47, 28.9], [2.91, 0.44, 28.65], [0.14, 0.46, 27.08], [3.67, 0.44, 26.76], [3.16, 8.73, 26.31], [1.01, 8.83, 26.39], [3.94, 2.17, 46.55], [0.51, 2.17, 46.69], [1.01, 3.88, 46.0], [2.93, 3.88, 45.8], [0.18, 3.88, 44.23], [3.75, 3.88, 44.05], [3.21, 2.17, 43.3], [0.99, 2.17, 43.22], [3.75, 2.17, 41.2], [0.49, 2.17, 41.1], [1.02, 3.88, 40.3], [2.93, 3.89, 40.17], [0.19, 3.89, 38.6], [3.76, 3.88, 38.48], [3.23, 2.17, 37.67], [1.01, 2.17, 37.58], [3.75, 2.17, 35.56], [0.49, 2.17, 35.47], [1.02, 3.88, 34.66], [2.93, 3.89, 34.54], [0.19, 3.89, 32.96], [3.76, 3.88, 32.84], [3.23, 2.17, 32.03], [1.01, 2.17, 31.94], [3.72, 2.12, 29.84], [0.47, 2.11, 29.83], [0.99, 3.86, 29.12], [2.88, 3.92, 28.93], [0.1, 3.89, 27.53], [3.73, 3.93, 27.24], [3.08, 2.42, 26.32], [0.91, 2.37, 26.29]], "largest_force_eV_per_A": 0.069}, "run_times": ["structure search with the learned potential PET-MAD and D3 (192 atoms): 305 s on 16 vCPUs (Intel Xeon).", "r²SCAN+rVV10 potentials and edges of a bulk crystal in our DFT code, 2 runs (8 atoms): 5 to 8 s each on 16 vCPUs (AMD EPYC, Intel Xeon).", "HSE06 band edges of a bulk crystal in our DFT code, 2 runs (8 atoms): 9 to 14 s each on 16 vCPUs (AMD EPYC, Intel Xeon).", "r²SCAN+rVV10 relaxation of a slab in our DFT code, 3 runs (96 to 192 atoms): 127 to 866 s each on 16 vCPUs (AMD EPYC, Intel Xeon).", "r²SCAN+rVV10 single point of a slab in our DFT code, 3 runs (96 to 192 atoms): 41 to 139 s each on 16 vCPUs (AMD EPYC, Intel Xeon)."]}